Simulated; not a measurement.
{"formula": "Y3Ga5ZrO14", "space_group": "P321", "property": "orbital make-up of the electronic states", "method": {"name": "r²SCAN, with Löwdin's projections of the states", "program": "our DFT code", "known_error": "In our tests on 61 crystals, our DFT code and VASP agreed within 0.05 eV on a centre and 1 point on a share nine times in ten, but another choice of orbitals often changes a share by 10 to 60% of itself, and typically moves a centre by 0.1 eV, or by 0.3 for an early metal's d and 0.7 for a metal's p."}, "notes": ["Our DFT code projects the states on free atoms' orbitals, made orthogonal by Löwdin's method, and our own script averages over energy, so counts and shares are approximate.", "A shell's centre is the mean energy of the middle 80% of its filled states, over all its element's atoms, and its marks are the means around their 10% and 90% points. Its count includes its share of the bonds, so a formally empty shell has one too.", "What a shell has below the lowest energy that is counted, as in the 2s bands of N, O and F, is left out, so its count can be short.", "Energies are from the valence-band top, and states are counted down to −12 eV, or −17 for Ga 4s. A shell may have gaps between its marks, so its centre is a mean and needn't be a level. Weight in a distant band can pull a mark far out, and the centre too.", "The shares of the highest filled and the lowest empty state are means over any states that are degenerate with them. Those within 0.3 eV can differ, since a flatter band nearby can outweigh that state.", "The d shell of Y is wide enough to take in part of the neighbours' states, so its weight in the filled states can be too high.", "The remaining notes are on the crystal's structure and ground state.", "The gap in r²SCAN is typically 20 to 30% too narrow, by our tests."], "caution": "Some of these results are doubtful; see the notes after them.", "structure": {"cell": {"a": 8.015, "c": 5.097}, "sites": [["Y", "3e", 0.4256, 0, 0], ["Ga", "2d", "1/3", "2/3", 0.4641], ["Ga", "3f", 0.7533, 0, 0.5], ["Zr", "1a", 0, 0, 0], ["O", "2d", "1/3", "2/3", 0.8182], ["O", "6g", 0.072, 0.2333, 0.7507], ["O", "6g", 0.1338, 0.6718, 0.2873]], "relaxed_in": "r²SCAN", "starting_structure": "a guess, made by putting other elements into another crystal's structure, and relaxing or resizing it with learned potentials"}, "values": {"filled_shells": {"Y 4d": {"electrons_per_atom": 1.1, "centre_eV": -2.21, "lower_mark_eV": -4.4, "upper_mark_eV": -0.7}, "Ga 4s": {"electrons_per_atom": 0.5, "centre_eV": -5.11, "lower_mark_eV": -8.9, "upper_mark_eV": -3.3}, "Ga 4p": {"electrons_per_atom": 0.8, "centre_eV": -3.02, "lower_mark_eV": -4.4, "upper_mark_eV": -1.4}, "Zr 4d": {"electrons_per_atom": 1.7, "centre_eV": -2.86, "lower_mark_eV": -4.9, "upper_mark_eV": -1.0}, "O 2p": {"electrons_per_atom": 4.9, "centre_eV": -1.8, "lower_mark_eV": -4.3, "upper_mark_eV": -0.3}}, "shares_within_0.3_eV_of_the_valence_band_top_percent": {"O 2p": 95, "Y 4d": 1, "Zr 4d": 1, "the rest": 3}, "shares_within_0.3_eV_of_the_conduction_band_bottom_percent": {"Ga 4s": 28, "O 2p": 9, "Zr 4d": 8, "Ga 4p": 2, "Y 4d": 1, "the rest": 53}, "shares_of_the_highest_filled_state_percent": {"O 2p": 97, "the rest": 2}, "shares_of_the_lowest_empty_state_percent": {"Ga 4s": 28, "O 2p": 7, "Zr 4d": 6, "Ga 4p": 1, "the rest": 59}}, "ground_state": {"method": "r²SCAN", "program": "our DFT code", "energy_above_hull_meV_per_atom": 80, "magnetic_order": "none"}, "notes_on_the_results": {"notes": ["The rest of the states lies in shells that aren't named, such as most elements' outer s, or in no orbital, as between the atoms. At the conduction-band bottom it is so large that the named shells are a poor description. Most metals' empty p shells aren't projected on, so their neighbours' counts and shares take in part of that weight."]}, "run_times": {"this_property": ["Our DFT code, r²SCAN single point with density of states (23 atoms, 80 k-points, 704-point k-mesh for the density of states): 41 s on 16 vCPUs (AMD EPYC)."]}}